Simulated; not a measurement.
{"series": "The 180° wall on (010), with the tetragonal pattern kept and the polar layers in register, moving so that each oxygen stays within its own tetrahedron of cations, in HfO₂, a bulk crystal strained across its polar axis, by −2% in both directions, with c relaxed, as in a film, with a defect at (0.25, 0.75, 0.25) of the non-polar parent's cell, in a supercell of 216 sites", "what_changes": "the defect", "about": "These values are gathered from the members' own records, and the series may have further members that aren't given here. A pair of members is compared in the methods that have both. The methods disagree on it if two put it in opposite orders, each by more than any stated margin, and it's otherwise too close to tell if one is within that margin. Signs are counted likewise. A percentage is null where the mean size is within the margin. Agreement between methods doesn't show that they're right.", "quantities": [{"quantity": "the defect's binding energy to the wall, in eV", "methods_and_checks": ["Plane-wave PAW DFT at 0 K in the DFT code. The structures are r²SCAN+rVV10's, and the other methods are single points on those, scaled to their own lattices. No measured binding energy was found. In cells of 1.5 to 2.25 times the area, those of 54 cases in wurtzites changed on average by 7% of their mean size (one more took another form), three in PbTiO₃ by 27% and nine in HfO₂ by 23%."], "members": [{"member": "N in place of O, with a charge of −1", "note": "At 2 of its places the flat wall was no minimum, and all or part of it moved with no barrier. At its lowest place the wall is partway through a step. Holding it there costs more for a larger area, so the binding depends on the defects' spacing.", "r²SCAN+rVV10": 0.355, "r²SCAN": 0.304, "PBEsol": 0.392, "LDA": 0.508, "HSE06": 0.404}, {"member": "a vacancy of O, neutral", "r²SCAN+rVV10": 0.068, "r²SCAN": 0.066, "PBEsol": 0.064, "LDA": 0.061, "HSE06": 0.073}, {"member": "a vacancy of O, with a charge of +2", "note": "By symmetry the defect's site is alike in both domains, so the 0.04 eV between them comes from the cell's size, the walls' potential or a missed form. The potential steps by 0.02 V at the wall, and the periodic cell distorts that, which can move this charged defect's energies by about 0.02 eV. At 2 of its places the flat wall was no minimum, and all or part of it moved with no barrier. At its lowest place the wall is partway through a step. Holding it there costs more for a larger area, so the binding depends on the defects' spacing.", "r²SCAN+rVV10": 0.808, "r²SCAN": 0.69, "PBEsol": 0.727, "LDA": 0.884, "HSE06": 0.716}], "agreement": {"margin": 0.02, "all methods": {"on_each_member's_sign": {"agree": 3, "disagree": 0}, "on_each_pair's_order": {"agree": 3, "disagree": 0}}, "r²SCAN against r²SCAN+rVV10": {"on_each_member's_sign": {"agree": 3, "disagree": 0}, "on_each_pair's_order": {"agree": 3, "disagree": 0}, "mean_difference": -0.057, "mean_absolute_difference_as_percent_of_the_mean_size": 13.9, "mean_absolute_difference_in_changes_between_members_as_percent_of_their_mean_size": 15.7}, "PBEsol against r²SCAN+rVV10": {"on_each_member's_sign": {"agree": 3, "disagree": 0}, "on_each_pair's_order": {"agree": 3, "disagree": 0}, "mean_difference": -0.016, "mean_absolute_difference_as_percent_of_the_mean_size": 9.9, "mean_absolute_difference_in_changes_between_members_as_percent_of_their_mean_size": 15.9}, "LDA against r²SCAN+rVV10": {"on_each_member's_sign": {"agree": 3, "disagree": 0}, "on_each_pair's_order": {"agree": 3, "disagree": 0}, "mean_difference": 0.074, "mean_absolute_difference_as_percent_of_the_mean_size": 19.2, "mean_absolute_difference_in_changes_between_members_as_percent_of_their_mean_size": 21.6}, "HSE06 against r²SCAN+rVV10": {"on_each_member's_sign": {"agree": 3, "disagree": 0}, "on_each_pair's_order": {"agree": 3, "disagree": 0}, "mean_difference": -0.0127, "mean_absolute_difference_as_percent_of_the_mean_size": 11.9, "mean_absolute_difference_in_changes_between_members_as_percent_of_their_mean_size": 19.1}}}, {"quantity": "the highest climb to pass the defect, in the harder direction, less the clean wall's barrier, in eV", "methods_and_checks": ["Plane-wave PAW DFT at 0 K in the DFT code. The structures are r²SCAN+rVV10's, and the other methods are single points on those, scaled to their own lattices. These barriers are for a periodic cell, and none has been checked against a measurement. In AlN eight defects' effects on one changed by 100% of their mean size, on average, in a cell of twice the area."], "members": [{"member": "N in place of O, with a charge of −1", "note": "At 2 of its places the flat wall was no minimum, and all or part of it moved with no barrier. At its lowest place the wall is partway through a step. Holding it there costs more for a larger area, so the binding depends on the defects' spacing. Switching carries the defect along, and a wall that leaves it behind wasn't calculated. The LDA's value may leave out a well halfway through the step.", "r²SCAN+rVV10": 0.355, "r²SCAN": 0.306, "PBEsol": 0.392, "LDA": 0.512, "HSE06": 0.405}, {"member": "a vacancy of O, neutral", "note": "Switching carries the defect along, and a wall that leaves it behind wasn't calculated. The LDA's value may leave out a well halfway through the step.", "r²SCAN+rVV10": 0.068, "r²SCAN": 0.066, "PBEsol": 0.064, "LDA": 0.061, "HSE06": 0.073}, {"member": "a vacancy of O, with a charge of +2", "note": "By symmetry the defect's site is alike in both domains, so the 0.04 eV between them comes from the cell's size, the walls' potential or a missed form. The potential steps by 0.02 V at the wall, and the periodic cell distorts that, which can move this charged defect's energies by about 0.02 eV. At 2 of its places the flat wall was no minimum, and all or part of it moved with no barrier. At its lowest place the wall is partway through a step. Holding it there costs more for a larger area, so the binding depends on the defects' spacing. Switching carries the defect along, and a wall that leaves it behind wasn't calculated. The LDA's value may leave out a well halfway through the step.", "r²SCAN+rVV10": 0.849, "r²SCAN": 0.713, "PBEsol": 0.78, "LDA": 0.974, "HSE06": 0.757}], "agreement": {"margin": 0.02, "all methods": {"on_each_member's_sign": {"agree": 3, "disagree": 0}, "on_each_pair's_order": {"agree": 3, "disagree": 0}}, "r²SCAN against r²SCAN+rVV10": {"on_each_member's_sign": {"agree": 3, "disagree": 0}, "on_each_pair's_order": {"agree": 3, "disagree": 0}, "mean_difference": -0.0623, "mean_absolute_difference_as_percent_of_the_mean_size": 14.7, "mean_absolute_difference_in_changes_between_members_as_percent_of_their_mean_size": 17.2}, "PBEsol against r²SCAN+rVV10": {"on_each_member's_sign": {"agree": 3, "disagree": 0}, "on_each_pair's_order": {"agree": 3, "disagree": 0}, "mean_difference": -0.012, "mean_absolute_difference_as_percent_of_the_mean_size": 8.6, "mean_absolute_difference_in_changes_between_members_as_percent_of_their_mean_size": 13.6}, "LDA against r²SCAN+rVV10": {"on_each_member's_sign": {"agree": 3, "disagree": 0}, "on_each_pair's_order": {"agree": 3, "disagree": 0}, "mean_difference": 0.0917, "mean_absolute_difference_as_percent_of_the_mean_size": 22.7, "mean_absolute_difference_in_changes_between_members_as_percent_of_their_mean_size": 21.0}, "HSE06 against r²SCAN+rVV10": {"on_each_member's_sign": {"agree": 3, "disagree": 0}, "on_each_pair's_order": {"agree": 3, "disagree": 0}, "mean_difference": -0.0123, "mean_absolute_difference_as_percent_of_the_mean_size": 11.6, "mean_absolute_difference_in_changes_between_members_as_percent_of_their_mean_size": 18.2}}}]}